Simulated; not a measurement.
{"material": "P4/mbm Ta₃B₂(100) on R-3m BaNiF₆(11-20)", "family": "metals on semiconductors and insulators", "design": {"substrate": "BaNiF6", "film": "Ta3B2", "fit": 1}, "method": "One abrupt interface between two stoichiometric slabs in vacuum, at 0 K, with the film strained to the substrate. Indices are on the axes of each space group's standard setting. Each crystal was relaxed beforehand in r²SCAN+rVV10 in VASP. The learned potential PET-MAD ranked its faces and endings, and with D3 chose the arrangement, and but for magnetic metals and some other magnets set the film's thinning and inner displacements and each slab's far face, which DFT holds as they are. r²SCAN+rVV10 in our DFT code (PAW, 480 eV, dipole correction) relaxed up to 6 Å on each side of the interface, and the same atoms of each slab alone, for up to three pairs of endings. The values are those of the pair with the highest work of separation less the cost of its two cuts, which is the potential's less what the bare slabs gain in DFT. Band edges are those of the unstrained bulk crystals in HSE06, plus any spin–orbit shift from r²SCAN in VASP, lined up by the atoms' potentials in each slab's middle, and followed to the interface along any field there.", "check_against_measurements": {"summary": "The barriers were compared with published measurements on 249 pairs, whatever face was measured and with a pair's two barriers related by its measured gap, and were 0.45 eV off for electrons and 0.53 for holes (root mean square), with the largest misses on wide gaps. Their differences between two substrates under one metal beat predicting none, though for electrons only narrowly without the gaps of over 5 eV, but those between two metals on one substrate didn't: they were 0.44 eV off against 0.38, though 70% of those measured at 0.2 eV or more had the right sign. The works were compared with those of 62 pairs, mostly from liquid drops on ceramics or glass and then raised by 28% (the median by which the solid metals' calculated surface energies exceed their liquids' measured surface tensions), and were 0.76 J/m² too high on average, most of all on nitrides, SiC and diamond, and their differences were worse than predicting none (1.04 against 0.54 J/m²). The dipole is unchecked. Where two metals' barriers were calculated to differ by 0.65 eV or more, the measured difference was typically a third of that, so a ranking of metals is the calculation's, and may not hold in real contacts. The 25 electron barriers that were calculated at 0.6 eV or less, with 1.5 eV or more for holes, were 0.5 eV too low on average. About a fifth of the library was added after this comparison: most of its magnets, ordered alloys and semimetals, every crystal of over 24 atoms, and those with Pr, Nd or a noble gas. Eleven electron barriers with those metals, seven of them Cr's, were then 0.77 eV off, or 0.43 without Cr on BN, which was 2.2 eV too low. Three more were stopped unfinished.", "properties": {"electron barrier": {"bar": "missed, with an error in a change of substrate of 0.63 eV, against a bar of 0.40 and 1.31 for predicting no change", "least_change_taken_as_resolved": "0.65 eV"}, "hole barrier": {"bar": "missed, with an error in a change of substrate of 0.80 eV, against a bar of 0.40 and 1.71 for predicting no change", "least_change_taken_as_resolved": "0.8 eV"}}, "failed": {"a barrier's change between two metals on one substrate": "an error of 0.44 eV, against a bar of 0.40 and 0.38 for predicting no change", "work of separation": "an error in a change of 1.04 J/m², against a bar of 0.45 and 0.54 for predicting no change"}}, "known_limit": "Against measurements of liquid metals on crystals with a gap, this method's works of separation did worse than predicting no change. They are those of ideal, clean faces, and can be many times the measured ones, above all on diamond, SiC and nitrides.", "warnings": ["Nothing tests how far the two crystals would react in time, or whether this interface could be grown. Other faces, endings or oxygen contents can give very different values."], "caution": "Some of these results are doubtful; see the notes after them.", "substrate": {"formula": "BaNiF6", "space_group": "R-3m", "lattice_lengths_A": [7.248, 7.248, 6.913], "face": "(11-20)", "cells_in_the_ending": 1, "outer_planes_before_relaxing": "F₂, BaNiF₂ at 1.2 Å, F₂ at 2.5 Å", "on_the_relaxed_bare_face": "each element's outermost atom lies at a depth of 0.0 Å for F, 1.2 Å for Ni and 1.3 Å for Ba", "hse06_gap_eV": 3.98, "r2scan_rvv10_gap_without_spin_orbit_coupling_eV": 2.13, "spin_orbit_coupling_included": true, "bare_ionisation_energy_eV": 10.6, "bare_electron_affinity_eV": 6.62}, "film": {"formula": "Ta3B2", "space_group": "P4/mbm", "lattice_lengths_A": [6.169, 6.169, 3.28], "face": "(100)", "cells_in_the_ending": 1, "outer_planes_before_relaxing": "Ta, B at 0.4 Å, Ta at 1.1 Å, B at 1.8 Å", "on_the_relaxed_bare_face": "each element's outermost atom lies at a depth of 0.0 Å for Ta and 0.5 Å for B", "note": "The lattice lengths are the unstrained crystal's, and the bare levels the strained film's.", "bare_work_function_eV": 4.22}, "fit": "3 cells of Ta₃B₂(100) on 2 of BaNiF₆(11-20), with [011] along [0001], in 57.9 Å² and 140 atoms; the film is strained by −1.0% and −3.7% in the plane and +1.1% along its normal", "values": {"electron_barrier_eV": 0.55, "hole_barrier_eV": 3.43, "work_of_separation_J_per_m2": 4.42, "shortest_distance_across_A": 1.93, "interface_dipole_eV": -2.95}, "standard_errors": {"electron_barrier_eV": 0.2, "hole_barrier_eV": 0.2, "interface_dipole_eV": 0.2}, "definitions": {"electron_barrier_eV": "The substrate's conduction edge less the Fermi level.", "hole_barrier_eV": "The Fermi level less the substrate's valence edge.", "work_of_separation_J_per_m2": "The energy to part the interface into two relaxed slabs, with the film still strained.", "shortest_distance_across_A": "The shortest distance between an atom of the substrate and one of the film.", "interface_dipole_eV": "How far joining raises the film's levels against the substrate's, from where a common vacuum level puts them.", "standard_errors": "Rough allowances for tied endings, a field in a slab, charge in r²SCAN's bands or a semimetal's gap on the k-mesh. They aren't statistical, and leave out the method's own error."}, "search": ["the learned potential PET-MAD, with D3's dispersion, relaxed 30 placings of 3 pairs of endings, and has a work of separation of 4.75 J/m² for this one", "BaNiF₆ ends, before relaxing and in one cell of its face, in F₂, BaNiF₂ at 1.2 Å, F₂ at 2.5 Å", "Ta₃B₂ ends, before relaxing and in one cell of its face, in Ta, B at 0.4 Å, Ta at 1.1 Å, B at 1.8 Å"], "other_endings": ["in the same DFT with Ta₃B₂ ending in B, Ta at 0.4 Å, Ta at 1.3 Å, B at 1.7 Å, which ranks 1.21 J/m² behind: electron barrier 0.52 eV, hole barrier 3.46 eV, dipole −2.47 eV and work of separation 3.44 J/m², with a bare work function of 4.66 eV for Ta₃B₂ and Ta–F nearest across (its joined cell's furthest atom, of F, moved 1.55 Å; less sure, for charge in r²SCAN's own bands, a rearranged joined cell and the start of a reaction or of mixing)", "in the same DFT with Ta₃B₂ ending in Ta, B at 0.7 Å, Ta at 1.1 Å, Ta at 2.0 Å, which ranks 1.43 J/m² behind: electron barrier 0.54 eV, hole barrier 3.44 eV, dipole −3.51 eV and work of separation 3.23 J/m², with a bare work function of 3.64 eV for Ta₃B₂ and Ta–F nearest across (its joined cell's furthest atom, of F, moved 1.67 Å; less sure, for a rearranged joined cell and the start of a reaction or of mixing)"], "bonding": "shortest distance across 1.93 Å (Ta–F, the film's atom first); contacts within 1.17 times their covalent radii and 0.7 Å of both atoms' shortest: Ta–F 20.7 per nm² at 1.93–2.40 Å", "structure": {"cell_A": [[3.335, 6.056, 0.0], [-6.219, 6.056, 0.0], [0.0, 0.0, 44.8]], "symbols": "F F Ba Ni F F F F F F Ba Ni F F F F F F Ba Ni F F F F F F Ba Ni F F F F F F Ba Ni F F F F F F Ba Ni F F F F F F Ba Ni F F F F F F Ba Ni F F F F F F Ba Ni F F F F F F Ba Ni F F F F Ta B Ta B Ta Ta B Ta B Ta Ta B Ta B Ta Ta B Ta B Ta Ta B Ta B Ta Ta B Ta B Ta Ta B Ta B Ta Ta B Ta B Ta Ta B Ta B Ta Ta B Ta B Ta Ta B Ta B Ta Ta B Ta B Ta", "substrate_atoms": 80, "positions_from_the_learned_potential_A": [[-3.46, 9.73, 7.14], [0.54, 2.41, 7.16], [-1.44, 6.06, 8.51], [1.67, 3.03, 8.36], [-3.77, 7.48, 8.33], [0.89, 4.64, 8.36], [0.56, 2.43, 9.65], [-3.41, 9.68, 9.63], [-2.71, 6.65, 10.85], [-0.19, 5.48, 10.86], [-0.72, 3.03, 12.06], [0.94, 6.06, 12.1], [1.69, 4.45, 12.08], [-4.58, 7.67, 12.1], [-0.19, 5.47, 13.34], [-2.69, 6.64, 13.34], [-3.41, 9.67, 14.48], [0.53, 2.44, 14.48], [-1.44, 6.06, 15.72], [-4.55, 9.08, 15.72], [-3.81, 7.47, 15.72], [0.93, 4.65, 15.72], [0.53, 2.44, 16.96], [-3.41, 9.67, 16.96], [-2.69, 6.64, 18.11], [-0.19, 5.47, 18.11], [-0.77, 2.99, 19.12], [0.91, 6.05, 19.38], [1.69, 4.44, 19.48], [-4.61, 7.66, 19.35], [-0.23, 5.23, 20.93], [-2.75, 6.77, 20.67], [-3.68, 10.06, 22.84], [0.6, 2.8, 21.58], [0.19, 0.49, 22.7], [0.99, 4.47, 22.1], [-4.22, 7.83, 24.43], [0.98, 6.03, 23.07], [1.26, 4.27, 25.34], [-2.58, 11.23, 25.22], [-2.02, 3.67, 7.14], [-0.9, 8.47, 7.16], [-0.0, 0.01, 8.51], [-3.11, 3.03, 8.36], [1.0, 7.48, 8.33], [-3.89, 4.64, 8.36], [-0.88, 8.48, 9.65], [-1.97, 3.63, 9.63], [2.07, 6.65, 10.85], [-4.97, 5.48, 10.86], [-2.17, 9.09, 12.06], [-3.83, 6.06, 12.1], [-3.09, 4.45, 12.08], [0.2, 7.67, 12.1], [-4.97, 5.47, 13.34], [2.08, 6.64, 13.34], [-1.97, 3.61, 14.48], [-0.91, 8.5, 14.48], [-2.88, 12.11, 15.72], [0.23, 9.08, 15.72], [0.97, 7.47, 15.72], [-3.85, 4.65, 15.72], [-0.91, 8.5, 16.96], [-1.97, 3.61, 16.96], [2.08, 6.64, 18.11], [-4.97, 5.47, 18.11], [-2.16, 9.12, 19.15], [-3.83, 6.07, 19.35], [-3.05, 4.47, 19.45], [0.07, 7.62, 19.48], [-4.95, 5.45, 20.65], [2.01, 6.7, 20.66], [-2.16, 4.2, 22.68], [-0.81, 8.85, 21.99], [-1.53, 6.57, 22.81], [-3.62, 3.63, 23.49], [-1.02, 2.27, 24.41], [-3.38, 4.74, 25.02], [-1.63, 8.79, 24.44], [-1.1, 4.72, 25.68], [2.04, 5.67, 37.66], [0.43, 4.17, 37.16], [0.34, 1.77, 36.87], [-2.59, 11.58, 35.97], [-1.19, 3.71, 35.54], [2.07, 6.76, 34.72], [0.37, 2.43, 34.26], [-2.61, 10.86, 33.58], [0.34, 1.1, 32.93], [-1.22, 2.84, 32.49], [2.04, 5.87, 31.59], [0.42, 4.13, 31.14], [0.35, 1.77, 30.49], [-2.59, 11.5, 29.82], [-1.19, 3.74, 29.33], [2.07, 6.72, 28.52], [0.38, 2.53, 28.11], [-2.6, 10.89, 27.09], [0.35, 1.19, 27.02], [-1.24, 2.53, 26.31], [-1.15, 5.67, 37.66], [-2.76, 4.17, 37.16], [0.49, 7.83, 36.87], [0.44, 5.52, 35.97], [-1.04, 9.77, 35.54], [-1.12, 6.76, 34.72], [0.52, 8.49, 34.26], [0.43, 4.81, 33.58], [0.49, 7.16, 32.93], [-1.07, 8.9, 32.49], [-1.14, 5.87, 31.59], [-2.77, 4.13, 31.14], [0.5, 7.83, 30.49], [0.44, 5.45, 29.81], [-1.04, 9.79, 29.35], [-1.11, 6.73, 28.55], [0.52, 8.54, 28.12], [0.44, 4.79, 27.19], [0.48, 7.2, 26.94], [-1.11, 8.65, 26.39], [-4.33, 5.67, 37.66], [-2.61, 10.23, 37.16], [-2.7, 7.83, 36.87], [-2.74, 5.52, 35.97], [2.0, 3.71, 35.54], [-4.3, 6.76, 34.72], [-2.67, 8.49, 34.26], [-2.76, 4.81, 33.58], [-2.7, 7.16, 32.93], [-4.25, 8.9, 32.49], [-4.32, 5.87, 31.59], [-2.62, 10.18, 31.14], [-2.68, 7.83, 30.5], [-2.74, 5.45, 29.82], [2.0, 3.73, 29.35], [-4.29, 6.71, 28.52], [-2.68, 8.56, 28.1], [-2.79, 4.79, 27.09], [-2.66, 7.2, 26.99], [-4.27, 8.53, 26.25]], "relaxed_positions_A": [[-3.46, 9.73, 7.14], [0.54, 2.41, 7.16], [-1.44, 6.06, 8.51], [1.67, 3.03, 8.36], [-3.77, 7.48, 8.33], [0.89, 4.64, 8.36], [0.56, 2.43, 9.65], [-3.41, 9.68, 9.63], [-2.71, 6.65, 10.85], [-0.19, 5.48, 10.86], [-0.72, 3.03, 12.06], [0.94, 6.06, 12.1], [1.69, 4.45, 12.08], [-4.58, 7.67, 12.1], [-0.19, 5.47, 13.34], [-2.69, 6.64, 13.34], [-3.41, 9.67, 14.48], [0.53, 2.44, 14.48], [-1.44, 6.06, 15.72], [-4.55, 9.08, 15.72], [-3.81, 7.47, 15.72], [0.93, 4.65, 15.72], [0.53, 2.44, 16.96], [-3.41, 9.67, 16.96], [-2.69, 6.64, 18.11], [-0.19, 5.47, 18.11], [-0.77, 2.97, 19.18], [0.89, 6.04, 19.4], [1.66, 4.42, 19.5], [-4.61, 7.66, 19.35], [-0.3, 5.13, 21.01], [-2.73, 6.8, 20.68], [-3.79, 10.06, 23.05], [0.65, 2.77, 21.61], [0.12, 0.46, 22.73], [0.93, 4.44, 22.19], [-4.25, 7.74, 24.4], [0.91, 6.04, 23.11], [1.73, 4.5, 25.61], [-2.16, 11.28, 25.17], [-2.02, 3.67, 7.14], [-0.9, 8.47, 7.16], [-0.0, 0.01, 8.51], [-3.11, 3.03, 8.36], [1.0, 7.48, 8.33], [-3.89, 4.64, 8.36], [-0.88, 8.48, 9.65], [-1.97, 3.63, 9.63], [2.07, 6.65, 10.85], [-4.97, 5.48, 10.86], [-2.17, 9.09, 12.06], [-3.83, 6.06, 12.1], [-3.09, 4.45, 12.08], [0.2, 7.67, 12.1], [-4.97, 5.47, 13.34], [2.08, 6.64, 13.34], [-1.97, 3.61, 14.48], [-0.91, 8.5, 14.48], [-2.88, 12.11, 15.72], [0.23, 9.08, 15.72], [0.97, 7.47, 15.72], [-3.85, 4.65, 15.72], [-0.91, 8.5, 16.96], [-1.97, 3.61, 16.96], [2.08, 6.64, 18.11], [-4.97, 5.47, 18.11], [-2.17, 9.12, 19.21], [-3.83, 6.07, 19.37], [-3.05, 4.48, 19.45], [0.06, 7.63, 19.48], [-4.95, 5.45, 20.71], [1.98, 6.71, 20.69], [-2.35, 4.08, 22.5], [-1.09, 8.79, 21.88], [-1.63, 6.44, 22.82], [-3.73, 3.42, 23.35], [-1.0, 2.34, 24.39], [-3.2, 4.07, 25.09], [-1.67, 8.62, 24.4], [-0.97, 4.72, 25.7], [2.06, 5.74, 37.69], [0.46, 4.24, 37.19], [0.37, 1.84, 36.9], [-2.56, 11.64, 36.0], [-1.16, 3.78, 35.57], [2.1, 6.83, 34.75], [0.4, 2.5, 34.29], [-2.58, 10.93, 33.61], [0.37, 1.17, 32.96], [-1.19, 2.91, 32.51], [2.07, 5.94, 31.62], [0.45, 4.19, 31.15], [0.38, 1.84, 30.53], [-2.56, 11.57, 29.85], [-1.16, 3.81, 29.37], [2.11, 6.78, 28.53], [0.41, 2.55, 28.14], [-2.61, 10.91, 27.05], [0.37, 1.23, 27.0], [-1.18, 2.61, 26.3], [-1.12, 5.74, 37.69], [-2.73, 4.24, 37.19], [0.52, 7.89, 36.9], [0.47, 5.59, 36.0], [-1.01, 9.83, 35.57], [-1.09, 6.83, 34.75], [0.55, 8.55, 34.29], [0.46, 4.87, 33.61], [0.52, 7.22, 32.96], [-1.04, 8.97, 32.51], [-1.11, 5.94, 31.62], [-2.75, 4.2, 31.15], [0.53, 7.9, 30.53], [0.47, 5.5, 29.82], [-1.02, 9.86, 29.35], [-1.08, 6.79, 28.55], [0.55, 8.6, 28.13], [0.49, 4.85, 27.28], [0.51, 7.28, 26.93], [-1.07, 8.72, 26.38], [-4.3, 5.74, 37.69], [-2.58, 10.29, 37.19], [-2.67, 7.89, 36.9], [-2.71, 5.59, 36.0], [2.03, 3.78, 35.57], [-4.27, 6.83, 34.75], [-2.64, 8.55, 34.29], [-2.73, 4.87, 33.61], [-2.67, 7.22, 32.96], [-4.22, 8.97, 32.51], [-4.3, 5.94, 31.62], [-2.59, 10.25, 31.16], [-2.66, 7.9, 30.52], [-2.71, 5.51, 29.84], [2.03, 3.8, 29.37], [-4.27, 6.76, 28.52], [-2.64, 8.59, 28.11], [-2.74, 4.85, 27.21], [-2.62, 7.23, 26.95], [-4.22, 8.49, 26.19]], "largest_force_eV_per_A": 0.055}, "notes_on_the_results": {"warnings": ["The Fermi level has reached r²SCAN's own conduction band, whose carriers hold it back, so the barriers are less sure. The edges are read just behind the relaxed atoms.", "The joined cell has rearranged, moving an atom of F in BaNiF₆ by 2.8 Å, and another search could end elsewhere.", "The crystals have begun to react or mix, and the values include that. These atoms have lost at least half of their shortest bonds to their own crystal, and are bonded to the other: 5 F of BaNiF₆ (from Ni to Ta)."]}, "run_times": ["structure search with the learned potential PET-MAD and D3 (140 atoms): 326 s on 16 vCPUs (AMD EPYC).", "r²SCAN+rVV10 potentials and edges of a bulk crystal in our DFT code (8 atoms): 6 s on 16 vCPUs (AMD EPYC).", "HSE06 band edges of a bulk crystal in our DFT code (8 atoms): 9 s on 16 vCPUs (AMD EPYC).", "r²SCAN+rVV10 relaxation of a slab in our DFT code, 7 runs (60 to 140 atoms): 42 to 467 s each on 16 vCPUs (AMD EPYC, Intel Xeon).", "r²SCAN+rVV10 single point of a slab in our DFT code, 7 runs (60 to 140 atoms): 39 to 548 s each on 16 vCPUs (Intel Xeon)."]}